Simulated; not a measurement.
{"series": "On the (111) face of a bixbyite oxide, SiF₄ hands one F to a metal atom, while the rest of it bonds to an O atom", "what_changes": "the compound", "about": "These values are gathered from the members' own records, and the series may have further members that aren't given here. A pair of members is compared in the methods that have both. The methods disagree on it if two put it in opposite orders, each by more than any stated margin, and it's otherwise too close to tell if one is within that margin. Signs are counted likewise. A percentage is null where the mean size is within the margin. Agreement between methods doesn't show that they're right.", "quantities": [{"quantity": "the adsorption energy, in eV", "methods_and_checks": ["A model of a step in thermal atomic layer etching. Materials and reagents are varied systematically, so this pair needn't be a known or workable etch. A star marks what is bound to the surface. Each gas is the one written molecule, though some would condense or form dimers, as those of Al and Ga do strongly. Plane-wave PAW DFT on slabs in the DFT code, with no zero-point terms. A learned potential proposed the structures, r²SCAN+rVV10 converged them, and any other method is a single point on those. This sort of step hasn't been checked against measurements on surfaces. RPBE has no dispersion term, so can put a state that dispersion binds, as it does a large adsorbed molecule, far too high. The methods' agreement is therefore also counted without it. A search with twice the effort and another seed led DFT to a highest saddle or a product over 0.1 eV lower in 8 of 28 repeated cases (by up to 1.19 eV), and to another sort of outcome in 3. On bare oxides alone, it found a lower one in 4 of 7. Products in which the halogen has also taken the site of one of the surface's O weren't sought, so the series leave out the few that turned up. "], "members": [{"member": "In₂O₃", "note": "O* + SiF₄ → O–SiF₃* + F*. The gas is bound as an adduct, by its Si to the surface's O. The ligand lands beside the reacting atom. Its own record lists a doubt.", "r²SCAN+rVV10": -1.58, "HSE06-D3(BJ)": -1.54, "rev-vdW-DF2": -1.04, "RPBE": -0.09, "ωB97M-V": -1.66}, {"member": "Y₂O₃", "note": "O* + SiF₄ → O–SiF₃* + F*. The gas is bound as an adduct, by its Si to the surface's O. The ligand lands beside the reacting atom. Its own record lists a doubt.", "r²SCAN+rVV10": -2.46, "HSE06-D3(BJ)": -2.49, "rev-vdW-DF2": -2.11, "RPBE": -1.36, "ωB97M-V": -2.51}], "agreement": {"margin": 0.03, "all methods but RPBE": {"on_each_member's_sign": {"agree": 2, "disagree": 0}, "on_each_pair's_order": {"agree": 1, "disagree": 0}}, "all methods": {"on_each_member's_sign": {"agree": 2, "disagree": 0}, "on_each_pair's_order": {"agree": 1, "disagree": 0}}, "HSE06-D3(BJ) against r²SCAN+rVV10": {"on_each_member's_sign": {"agree": 2, "disagree": 0}, "on_each_pair's_order": {"agree": 1, "disagree": 0}, "mean_difference": 0.005, "mean_absolute_difference_as_percent_of_the_mean_size": 1.7, "mean_absolute_difference_in_changes_between_members_as_percent_of_their_mean_size": 8.0}, "rev-vdW-DF2 against r²SCAN+rVV10": {"on_each_member's_sign": {"agree": 2, "disagree": 0}, "on_each_pair's_order": {"agree": 1, "disagree": 0}, "mean_difference": 0.445, "mean_absolute_difference_as_percent_of_the_mean_size": 22.0, "mean_absolute_difference_in_changes_between_members_as_percent_of_their_mean_size": 21.6}, "ωB97M-V against r²SCAN+rVV10": {"on_each_member's_sign": {"agree": 2, "disagree": 0}, "on_each_pair's_order": {"agree": 1, "disagree": 0}, "mean_difference": -0.065, "mean_absolute_difference_as_percent_of_the_mean_size": 3.2, "mean_absolute_difference_in_changes_between_members_as_percent_of_their_mean_size": 3.4}, "RPBE against r²SCAN+rVV10": {"on_each_member's_sign": {"agree": 2, "disagree": 0}, "on_each_pair's_order": {"agree": 1, "disagree": 0}, "mean_difference": 1.29, "mean_absolute_difference_as_percent_of_the_mean_size": 64.1, "mean_absolute_difference_in_changes_between_members_as_percent_of_their_mean_size": 44.3}}}, {"quantity": "the reaction energy, in eV", "methods_and_checks": ["A model of a step in thermal atomic layer etching. Materials and reagents are varied systematically, so this pair needn't be a known or workable etch. A star marks what is bound to the surface. Each gas is the one written molecule, though some would condense or form dimers, as those of Al and Ga do strongly. Plane-wave PAW DFT on slabs in the DFT code, with no zero-point terms. A learned potential proposed the structures, r²SCAN+rVV10 converged them, and any other method is a single point on those. This sort of step hasn't been checked against measurements on surfaces. RPBE has no dispersion term, so can put a state that dispersion binds, as it does a large adsorbed molecule, far too high. The methods' agreement is therefore also counted without it. A search with twice the effort and another seed led DFT to a highest saddle or a product over 0.1 eV lower in 8 of 28 repeated cases (by up to 1.19 eV), and to another sort of outcome in 3. On bare oxides alone, it found a lower one in 4 of 7. Products in which the halogen has also taken the site of one of the surface's O weren't sought, so the series leave out the few that turned up. "], "members": [{"member": "In₂O₃", "note": "O* + SiF₄ → O–SiF₃* + F*. It's to the lowest product that was found, and not the path's own. In that product the ligand is mainly on another metal atom than the reacting one. Its own record lists a doubt.", "r²SCAN+rVV10": -1.95, "HSE06-D3(BJ)": -1.87, "rev-vdW-DF2": -1.57, "RPBE": -0.9, "ωB97M-V": -2.0}, {"member": "Y₂O₃", "note": "O* + SiF₄ → O–SiF₃* + F*. It's to the lowest product that was found, and not the path's own. In that product the ligand is mainly on another metal atom than the reacting one. Its own record lists a doubt.", "r²SCAN+rVV10": -3.06, "HSE06-D3(BJ)": -3.04, "rev-vdW-DF2": -2.76, "RPBE": -2.09, "ωB97M-V": -3.18}], "agreement": {"margin": 0.03, "all methods but RPBE": {"on_each_member's_sign": {"agree": 2, "disagree": 0}, "on_each_pair's_order": {"agree": 1, "disagree": 0}}, "all methods": {"on_each_member's_sign": {"agree": 2, "disagree": 0}, "on_each_pair's_order": {"agree": 1, "disagree": 0}}, "HSE06-D3(BJ) against r²SCAN+rVV10": {"on_each_member's_sign": {"agree": 2, "disagree": 0}, "on_each_pair's_order": {"agree": 1, "disagree": 0}, "mean_difference": 0.05, "mean_absolute_difference_as_percent_of_the_mean_size": 2.0, "mean_absolute_difference_in_changes_between_members_as_percent_of_their_mean_size": 5.4}, "rev-vdW-DF2 against r²SCAN+rVV10": {"on_each_member's_sign": {"agree": 2, "disagree": 0}, "on_each_pair's_order": {"agree": 1, "disagree": 0}, "mean_difference": 0.34, "mean_absolute_difference_as_percent_of_the_mean_size": 13.6, "mean_absolute_difference_in_changes_between_members_as_percent_of_their_mean_size": 7.2}, "ωB97M-V against r²SCAN+rVV10": {"on_each_member's_sign": {"agree": 2, "disagree": 0}, "on_each_pair's_order": {"agree": 1, "disagree": 0}, "mean_difference": -0.085, "mean_absolute_difference_as_percent_of_the_mean_size": 3.4, "mean_absolute_difference_in_changes_between_members_as_percent_of_their_mean_size": 6.3}, "RPBE against r²SCAN+rVV10": {"on_each_member's_sign": {"agree": 2, "disagree": 0}, "on_each_pair's_order": {"agree": 1, "disagree": 0}, "mean_difference": 1.01, "mean_absolute_difference_as_percent_of_the_mean_size": 40.3, "mean_absolute_difference_in_changes_between_members_as_percent_of_their_mean_size": 7.2}}}]}